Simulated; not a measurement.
{"material": "Fd-3m TiW(100) [bcc (100)] on Pm-3m Ca₃SnO(100)", "family": "metals on semiconductors and insulators", "design": {"substrate": "Ca3SnO", "film": "TiW", "fit": 1}, "method": "One abrupt interface between two stoichiometric slabs in vacuum, at 0 K, with the film strained to the substrate. Indices are on the axes of each space group's standard setting. Each crystal was relaxed beforehand in r²SCAN+rVV10 in VASP. The learned potential PET-MAD ranked its faces and endings, and with D3 chose the arrangement, and but for magnetic metals and some other magnets set the film's thinning and inner displacements and each slab's far face, which DFT holds as they are. r²SCAN+rVV10 in our DFT code (PAW, 480 eV, dipole correction) relaxed up to 6 Å on each side of the interface, and the same atoms of each slab alone, for up to three pairs of endings. The values are those of the pair with the highest work of separation less the cost of its two cuts, which is the potential's less what the bare slabs gain in DFT. Band edges are those of the unstrained bulk crystals in HSE06, plus any spin–orbit shift from r²SCAN in VASP, lined up by the atoms' potentials in each slab's middle, and followed to the interface along any field there.", "check_against_measurements": {"summary": "The barriers were compared with published measurements on 249 pairs, whatever face was measured and with a pair's two barriers related by its measured gap, and were 0.45 eV off for electrons and 0.53 for holes (root mean square), with the largest misses on wide gaps. Their differences between two substrates under one metal beat predicting none, though for electrons only narrowly without the gaps of over 5 eV, but those between two metals on one substrate didn't: they were 0.44 eV off against 0.38, though 70% of those measured at 0.2 eV or more had the right sign. The works were compared with those of 62 pairs, mostly from liquid drops on ceramics or glass and then raised by 28% (the median by which the solid metals' calculated surface energies exceed their liquids' measured surface tensions), and were 0.76 J/m² too high on average, most of all on nitrides, SiC and diamond, and their differences were worse than predicting none (1.04 against 0.54 J/m²). The dipole is unchecked. Where two metals' barriers were calculated to differ by 0.65 eV or more, the measured difference was typically a third of that, so a ranking of metals is the calculation's, and may not hold in real contacts. The 25 electron barriers that were calculated at 0.6 eV or less, with 1.5 eV or more for holes, were 0.5 eV too low on average. About a fifth of the library was added after this comparison: most of its magnets, ordered alloys and semimetals, every crystal of over 24 atoms, and those with Pr, Nd or a noble gas. Eleven electron barriers with those metals, seven of them Cr's, were then 0.77 eV off, or 0.43 without Cr on BN, which was 2.2 eV too low. Three more were stopped unfinished.", "properties": {"electron barrier": {"bar": "missed, with an error in a change of substrate of 0.63 eV, against a bar of 0.40 and 1.31 for predicting no change", "least_change_taken_as_resolved": "0.65 eV"}, "hole barrier": {"bar": "missed, with an error in a change of substrate of 0.80 eV, against a bar of 0.40 and 1.71 for predicting no change", "least_change_taken_as_resolved": "0.8 eV"}}, "failed": {"a barrier's change between two metals on one substrate": "an error of 0.44 eV, against a bar of 0.40 and 0.38 for predicting no change", "work of separation": "an error in a change of 1.04 J/m², against a bar of 0.45 and 0.54 for predicting no change"}}, "known_limit": "Against measurements of liquid metals on crystals with a gap, this method's works of separation did worse than predicting no change. They are those of ideal, clean faces, and can be many times the measured ones, above all on diamond, SiC and nitrides.", "warnings": ["TiW is a small ordered cell, which stands for a crystal whose mixed atoms are usually disordered.", "Nothing tests how far the two crystals would react in time, or whether this interface could be grown. Other faces, endings or oxygen contents can give very different values."], "caution": "Some of these results are doubtful; see the notes after them.", "substrate": {"formula": "Ca3SnO", "space_group": "Pm-3m", "lattice_lengths_A": [4.809, 4.809, 4.809], "face": "(100)", "cells_in_the_ending": 2, "outer_planes_before_relaxing": "Ca₂O, Ca₂Sn₂ at 2.4 Å", "on_the_relaxed_bare_face": "each element's outermost atom lies at a depth of 0.0 Å for O, 0.0 Å for Ca and 2.1 Å for Sn", "hse06_gap_eV": 0.24, "r2scan_rvv10_gap_without_spin_orbit_coupling_eV": 0.12, "spin_orbit_coupling_included": true, "bare_ionisation_energy_eV": 1.56, "bare_electron_affinity_eV": 1.32}, "film": {"formula": "TiW", "space_group": "Fd-3m", "lattice_lengths_A": [6.341, 6.341, 6.341], "face": "(100)", "cells_in_the_ending": 1, "outer_planes_before_relaxing": "TiW, TiW at 1.6 Å", "on_the_relaxed_bare_face": "each element's outermost atom lies at a depth of 0.0 Å for Ti and 0.2 Å for W", "note": "The lattice lengths are the unstrained crystal's, and the bare levels the strained film's.", "bare_work_function_eV": 4.15}, "fit": "5 cells of TiW(100) on 4 of Ca₃SnO(100), with [01-3] along [001], in 92.5 Å² and 180 atoms; the film is strained by −4.1% and −4.1% in the plane and +4.6% along its normal", "values": {"electron_barrier_eV": 0.75, "hole_barrier_eV": -0.51, "work_of_separation_J_per_m2": 1.33, "shortest_distance_across_A": 1.87, "interface_dipole_eV": 2.07}, "standard_errors": {"electron_barrier_eV": 0.51, "hole_barrier_eV": 0.51, "interface_dipole_eV": 0.51}, "definitions": {"electron_barrier_eV": "The substrate's conduction edge less the Fermi level.", "hole_barrier_eV": "The Fermi level less the substrate's valence edge.", "work_of_separation_J_per_m2": "The energy to part the interface into two relaxed slabs, with the film still strained.", "shortest_distance_across_A": "The shortest distance between an atom of the substrate and one of the film.", "interface_dipole_eV": "How far joining raises the film's levels against the substrate's, from where a common vacuum level puts them.", "standard_errors": "Rough allowances for tied endings, a field in a slab, charge in r²SCAN's bands or a semimetal's gap on the k-mesh. They aren't statistical, and leave out the method's own error."}, "search": ["the learned potential PET-MAD, with D3's dispersion, relaxed 32 placings, and has a work of separation of 1.35 J/m² for this one", "Ca₃SnO(100) is made neutral by a partly filled outer plane, and ends, before relaxing and in 2 cells of its face, in Ca₂O, Ca₂Sn₂ at 2.4 Å", "TiW ends, before relaxing and in one cell of its face, in TiW, TiW at 1.6 Å", "TiW's indices are on its ordered cell's axes, and its (100) is the (100) face of its parent bcc"], "other_endings": [], "bonding": "shortest distance across 1.87 Å (Ti–O, the film's atom first); contacts within 1.17 times their covalent radii and 0.7 Å of both atoms' shortest: Ti–O 2.2 per nm² at 1.87–1.91 Å, W–Ca 7.6 per nm² at 2.84–3.74 Å, Ti–Ca 5.4 per nm² at 3.07–3.83 Å", "structure": {"cell_A": [[0.0, 9.618, 0.0], [-9.618, 0.0, 0.0], [0.0, 0.0, 51.2]], "symbols": "Ca Ca O Ca Sn Ca Sn Ca Ca O Ca Ca O Ca Sn Ca Sn Ca Ca O Ca Ca O Ca Sn Ca Sn Ca Ca O Ca Ca O Ca Sn Ca Sn Ca Ca O Ca Ca O Ca Sn Ca Sn Ca Ca O Ca Ca O Ca Sn Ca Sn Ca Ca O Ca Ca O Ca Sn Ca Sn Ca Ca O Ca Ca O Ca Sn Ca Sn Ca Ca O Ca Ca O Ca Sn Ca Sn Ca Ca O Ca Ca O Ca Sn Ca Sn Ca Ca O Ti W Ti W Ti W Ti W Ti W Ti W Ti W Ti W Ti W Ti W Ti W Ti W Ti W Ti W Ti W Ti W Ti W Ti W Ti W Ti W Ti W Ti W Ti W Ti W Ti W Ti W Ti W Ti W Ti W Ti W Ti W Ti W Ti W Ti W Ti W Ti W Ti W Ti W Ti W Ti W", "substrate_atoms": 100, "positions_from_the_learned_potential_A": [[-0.24, 2.4, 6.86], [-2.87, 9.61, 6.83], [-2.35, 2.41, 6.81], [-2.69, 2.4, 9.1], [-0.01, 0.0, 8.94], [-6.95, 2.4, 9.04], [-4.83, 9.62, 9.28], [-0.01, 2.41, 11.38], [-2.39, 0.0, 11.5], [-2.39, 2.4, 11.53], [-4.81, 2.41, 11.59], [-7.23, 0.0, 11.46], [-7.23, 2.4, 11.45], [-2.4, 2.4, 13.89], [0.0, 0.0, 13.89], [-7.21, 2.4, 13.89], [-4.81, 0.0, 13.89], [0.0, 2.4, 16.29], [-2.4, 0.0, 16.29], [-2.4, 2.4, 16.29], [-4.81, 2.4, 16.29], [-7.21, 0.0, 16.29], [-7.21, 2.4, 16.29], [-2.4, 2.4, 18.7], [0.0, 0.0, 18.7], [-7.21, 2.4, 18.7], [-4.81, 0.0, 18.7], [0.0, 2.4, 21.1], [-2.4, 0.0, 21.1], [-2.4, 2.4, 21.1], [-4.81, 2.4, 21.1], [-7.21, 0.0, 21.1], [-7.21, 2.4, 21.1], [-2.4, 2.4, 23.51], [0.0, 0.0, 23.51], [-7.21, 2.4, 23.51], [-4.81, 0.0, 23.51], [-0.1, 2.4, 25.92], [-2.42, 0.01, 26.18], [-2.41, 2.41, 25.76], [-4.69, 2.41, 26.01], [-7.18, 9.6, 25.84], [-7.18, 2.41, 25.88], [-1.15, 2.36, 29.7], [-9.53, 9.62, 28.19], [-7.22, 2.37, 28.18], [-4.89, 9.56, 28.32], [-4.46, 2.41, 30.14], [-7.42, 0.18, 30.5], [-6.63, 2.37, 30.71], [-0.24, 7.21, 6.86], [-2.87, 4.8, 6.83], [-2.35, 7.22, 6.81], [-2.69, 7.21, 9.1], [-0.01, 4.81, 8.94], [-6.95, 7.21, 9.04], [-4.83, 4.81, 9.28], [-0.01, 7.22, 11.38], [-2.39, 4.81, 11.5], [-2.39, 7.21, 11.53], [-4.81, 7.21, 11.59], [-7.23, 4.81, 11.46], [-7.23, 7.21, 11.45], [-2.4, 7.21, 13.89], [0.0, 4.81, 13.89], [-7.21, 7.21, 13.89], [-4.81, 4.81, 13.89], [0.0, 7.21, 16.29], [-2.4, 4.81, 16.29], [-2.4, 7.21, 16.29], [-4.81, 7.21, 16.29], [-7.21, 4.81, 16.29], [-7.21, 7.21, 16.29], [-2.4, 7.21, 18.7], [0.0, 4.81, 18.7], [-7.21, 7.21, 18.7], [-4.81, 4.81, 18.7], [0.0, 7.21, 21.1], [-2.4, 4.81, 21.1], [-2.4, 7.21, 21.1], [-4.81, 7.21, 21.1], [-7.21, 4.81, 21.1], [-7.21, 7.21, 21.1], [-2.4, 7.21, 23.51], [0.0, 4.81, 23.51], [-7.21, 7.21, 23.51], [-4.81, 4.81, 23.51], [-0.09, 7.21, 25.89], [-2.41, 4.8, 26.18], [-2.4, 7.21, 25.78], [-4.72, 7.22, 26.05], [-7.18, 4.83, 25.87], [-7.23, 7.21, 25.87], [-1.61, 7.14, 29.43], [-9.5, 4.77, 28.22], [-7.43, 7.24, 28.26], [-4.89, 4.93, 28.35], [-5.06, 7.29, 30.5], [-7.36, 4.61, 30.42], [-7.36, 7.44, 30.61], [-4.14, 1.12, 44.39], [-7.03, 0.15, 44.12], [-5.1, 8.81, 42.67], [-6.07, 2.08, 42.66], [-7.03, 0.16, 41.03], [-4.14, 1.12, 41.01], [-6.07, 2.08, 39.37], [-5.11, 8.81, 39.37], [-4.17, 1.11, 37.73], [-7.04, 0.15, 37.71], [-5.12, 8.82, 35.99], [-6.11, 2.07, 36.07], [-7.1, 0.12, 34.18], [-4.15, 1.17, 34.43], [-6.25, 2.23, 32.57], [-5.03, 9.07, 32.91], [-6.07, 6.89, 44.39], [-8.95, 5.92, 44.12], [-7.03, 4.96, 42.67], [-7.99, 7.85, 42.66], [-8.95, 5.93, 41.03], [-6.07, 6.89, 41.01], [-7.99, 7.85, 39.37], [-7.03, 4.97, 39.37], [-6.06, 6.9, 37.72], [-8.94, 5.94, 37.72], [-7.01, 4.98, 36.08], [-7.97, 7.86, 36.04], [-8.95, 5.94, 34.46], [-5.98, 6.94, 34.37], [-7.98, 7.41, 32.36], [-6.91, 4.97, 33.19], [-0.3, 8.82, 44.39], [-3.18, 7.84, 44.12], [-1.26, 6.89, 42.67], [-2.22, 0.15, 42.66], [-3.18, 7.85, 41.03], [-0.3, 8.81, 41.01], [-2.22, 0.16, 39.37], [-1.26, 6.89, 39.37], [-0.29, 8.81, 37.73], [-3.19, 7.85, 37.71], [-1.25, 6.92, 36.06], [-2.23, 0.12, 36.09], [-3.19, 7.84, 34.32], [-0.32, 8.81, 34.32], [-2.26, 0.12, 32.47], [-1.3, 6.88, 32.91], [-2.22, 4.97, 44.39], [-5.11, 3.99, 44.12], [-3.18, 3.04, 42.67], [-4.14, 5.93, 42.66], [-5.11, 4.0, 41.03], [-2.22, 4.97, 41.01], [-4.14, 5.93, 39.37], [-3.18, 3.04, 39.37], [-2.22, 4.97, 37.74], [-5.11, 4.0, 37.73], [-3.18, 3.02, 36.13], [-4.12, 5.92, 36.08], [-5.06, 3.94, 34.5], [-2.18, 4.93, 34.48], [-3.99, 5.51, 32.69], [-2.89, 2.89, 32.88], [-7.99, 3.04, 44.39], [-1.26, 2.07, 44.12], [-8.95, 1.12, 42.67], [-0.3, 4.0, 42.66], [-1.26, 2.08, 41.03], [-7.99, 3.04, 41.01], [-0.3, 4.0, 39.37], [-8.95, 1.12, 39.37], [-7.99, 3.03, 37.73], [-1.26, 2.07, 37.73], [-8.95, 1.08, 36.02], [-0.29, 4.02, 36.12], [-1.28, 2.05, 34.53], [-8.07, 3.01, 34.43], [-0.36, 4.13, 32.64], [-9.33, 1.31, 32.85]], "relaxed_positions_A": [[-0.24, 2.4, 6.86], [-2.87, 9.61, 6.83], [-2.35, 2.41, 6.81], [-2.69, 2.4, 9.1], [-0.01, 0.0, 8.94], [-6.95, 2.4, 9.04], [-4.83, 9.62, 9.28], [-0.01, 2.41, 11.38], [-2.39, 0.0, 11.5], [-2.39, 2.4, 11.53], [-4.81, 2.41, 11.59], [-7.23, 0.0, 11.46], [-7.23, 2.4, 11.45], [-2.4, 2.4, 13.89], [0.0, 0.0, 13.89], [-7.21, 2.4, 13.89], [-4.81, 0.0, 13.89], [0.0, 2.4, 16.29], [-2.4, 0.0, 16.29], [-2.4, 2.4, 16.29], [-4.81, 2.4, 16.29], [-7.21, 0.0, 16.29], [-7.21, 2.4, 16.29], [-2.4, 2.4, 18.7], [0.0, 0.0, 18.7], [-7.21, 2.4, 18.7], [-4.81, 0.0, 18.7], [0.0, 2.4, 21.1], [-2.4, 0.0, 21.1], [-2.4, 2.4, 21.1], [-4.81, 2.4, 21.1], [-7.21, 0.0, 21.1], [-7.21, 2.4, 21.1], [-2.4, 2.4, 23.51], [0.0, 0.0, 23.51], [-7.21, 2.4, 23.51], [-4.81, 0.0, 23.51], [-0.08, 2.42, 25.89], [-2.41, 0.08, 26.05], [-2.41, 2.42, 25.73], [-4.71, 2.42, 25.99], [-7.18, 9.62, 25.82], [-7.17, 2.41, 25.87], [-1.19, 2.4, 29.6], [-9.56, 9.63, 28.1], [-7.25, 2.39, 28.17], [-4.84, 9.54, 28.28], [-4.48, 2.42, 30.09], [-7.46, 0.17, 30.47], [-6.66, 2.39, 30.66], [-0.24, 7.21, 6.86], [-2.87, 4.8, 6.83], [-2.35, 7.22, 6.81], [-2.69, 7.21, 9.1], [-0.01, 4.81, 8.94], [-6.95, 7.21, 9.04], [-4.83, 4.81, 9.28], [-0.01, 7.22, 11.38], [-2.39, 4.81, 11.5], [-2.39, 7.21, 11.53], [-4.81, 7.21, 11.59], [-7.23, 4.81, 11.46], [-7.23, 7.21, 11.45], [-2.4, 7.21, 13.89], [0.0, 4.81, 13.89], [-7.21, 7.21, 13.89], [-4.81, 4.81, 13.89], [0.0, 7.21, 16.29], [-2.4, 4.81, 16.29], [-2.4, 7.21, 16.29], [-4.81, 7.21, 16.29], [-7.21, 4.81, 16.29], [-7.21, 7.21, 16.29], [-2.4, 7.21, 18.7], [0.0, 4.81, 18.7], [-7.21, 7.21, 18.7], [-4.81, 4.81, 18.7], [0.0, 7.21, 21.1], [-2.4, 4.81, 21.1], [-2.4, 7.21, 21.1], [-4.81, 7.21, 21.1], [-7.21, 4.81, 21.1], [-7.21, 7.21, 21.1], [-2.4, 7.21, 23.51], [0.0, 4.81, 23.51], [-7.21, 7.21, 23.51], [-4.81, 4.81, 23.51], [-0.03, 7.22, 25.81], [-2.41, 4.75, 26.05], [-2.37, 7.21, 25.97], [-4.75, 7.22, 25.97], [-7.18, 4.83, 25.85], [-7.21, 7.23, 25.85], [-2.13, 7.2, 28.48], [-9.54, 4.82, 28.14], [-7.44, 7.26, 28.24], [-4.83, 4.96, 28.32], [-5.05, 7.3, 30.52], [-7.37, 4.69, 30.38], [-7.35, 7.39, 30.58], [-4.18, 1.09, 44.42], [-7.07, 0.12, 44.16], [-5.14, 8.78, 42.7], [-6.1, 2.05, 42.7], [-7.07, 0.13, 41.07], [-4.18, 1.09, 41.04], [-6.1, 2.05, 39.4], [-5.14, 8.78, 39.4], [-4.21, 1.09, 37.75], [-7.07, 0.11, 37.75], [-5.16, 8.78, 36.0], [-6.16, 2.04, 36.09], [-7.15, 0.07, 34.17], [-4.2, 1.12, 34.45], [-6.27, 2.26, 32.53], [-5.09, 9.07, 32.91], [-6.1, 6.86, 44.42], [-8.99, 5.89, 44.16], [-7.06, 4.94, 42.7], [-8.03, 7.82, 42.7], [-8.99, 5.9, 41.07], [-6.1, 6.86, 41.04], [-8.03, 7.82, 39.4], [-7.07, 4.94, 39.4], [-6.09, 6.87, 37.73], [-8.98, 5.92, 37.75], [-7.05, 4.96, 36.06], [-8.01, 7.84, 36.04], [-8.98, 5.93, 34.45], [-6.0, 6.91, 34.39], [-7.94, 7.4, 32.36], [-6.96, 4.93, 33.19], [-0.33, 8.79, 44.42], [-3.22, 7.81, 44.16], [-1.29, 6.86, 42.7], [-2.26, 0.13, 42.7], [-3.22, 7.82, 41.07], [-0.33, 8.78, 41.04], [-2.26, 0.13, 39.4], [-1.3, 6.86, 39.4], [-0.33, 8.78, 37.75], [-3.22, 7.83, 37.74], [-1.28, 6.9, 36.04], [-2.27, 0.1, 36.11], [-3.22, 7.82, 34.29], [-0.36, 8.78, 34.31], [-2.35, 0.15, 32.47], [-1.32, 6.87, 32.91], [-2.26, 4.94, 44.42], [-5.14, 3.97, 44.16], [-3.22, 3.01, 42.7], [-4.18, 5.9, 42.7], [-5.14, 3.97, 41.07], [-2.26, 4.94, 41.04], [-4.18, 5.9, 39.4], [-3.22, 3.01, 39.4], [-2.24, 4.96, 37.75], [-5.15, 3.98, 37.77], [-3.23, 3.01, 36.17], [-4.15, 5.9, 36.06], [-5.09, 3.87, 34.51], [-2.21, 4.92, 34.45], [-4.07, 5.29, 32.63], [-2.93, 2.82, 32.86], [-8.03, 3.02, 44.42], [-1.3, 2.04, 44.16], [-8.99, 1.09, 42.7], [-0.33, 3.97, 42.7], [-1.3, 2.05, 41.07], [-8.03, 3.01, 41.04], [-0.33, 3.98, 39.4], [-8.99, 1.09, 39.4], [-8.03, 3.02, 37.74], [-1.3, 2.04, 37.77], [-8.98, 1.01, 36.05], [-0.32, 3.99, 36.11], [-1.33, 2.01, 34.53], [-8.1, 2.95, 34.46], [-0.35, 4.04, 32.7], [-9.37, 1.26, 32.85]], "largest_force_eV_per_A": 0.054}, "notes_on_the_results": {"warnings": ["Ca₃SnO's bare levels, and so the dipole, are those of its partly filled plane, and may be far from a real surface's. So may the line-up, where the crystals hardly bond.", "r²SCAN all but closes Ca₃SnO's gap, so its edges are less sure.", "The Fermi level has reached r²SCAN's own valence band, whose carriers hold it back, so the barriers are less sure. The edges are read just behind the relaxed atoms.", "A negative barrier's size isn't reliable, since the edges were corrected after the charge had settled, and the k-mesh misses the band's extremum. It means that there is little or no barrier, and that the other is about the gap.", "The joined cell has rearranged, moving an atom of Ca in Ca₃SnO by 1.8 Å, and another search could end elsewhere.", "The crystals have begun to react or mix, and the values include that. These atoms have lost at least half of their shortest bonds to their own crystal, and are bonded to the other: 1 Ca of Ca₃SnO (from O to Ti)."]}, "run_times": ["structure search with the learned potential PET-MAD and D3 (180 atoms): 361 s on 16 vCPUs (AMD EPYC).", "r²SCAN+rVV10 potentials and edges of a bulk crystal in our DFT code (5 atoms): 4 s on 16 vCPUs (AMD EPYC).", "HSE06 band edges of a bulk crystal in our DFT code (5 atoms): 8 s on 16 vCPUs (AMD EPYC).", "r²SCAN+rVV10 relaxation of a slab in our DFT code, 3 runs (80 to 180 atoms): 82 to 838 s each on 16 vCPUs (AMD EPYC, Intel Xeon).", "r²SCAN+rVV10 single point of a slab in our DFT code (180 atoms): 510 s on 60 vCPUs (Intel Xeon).", "r²SCAN+rVV10 single point of a slab in our DFT code, 2 runs (80 to 100 atoms): 137 to 153 s each on 16 vCPUs (AMD EPYC, Intel Xeon)."]}